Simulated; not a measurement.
{"subject": "Diffusion of Al as an interstitial, or on a site beside an interstitial Si atom, at charge +1, along the Σ7 (321)[-111] symmetric tilt boundary of Si (diamond)", "series": ["Interstitials diffusing along the Σ7 (321)[-111] symmetric tilt boundary of Si (diamond), in which the moving element or its charge changes", "Diffusion of Al as an interstitial, or on a site beside an interstitial Si atom, at charge +1, along grain boundaries of Si (diamond), in which the boundary changes"], "method": "Plane-wave PAW r²SCAN, at a cutoff of 300 eV, with no spin–orbit coupling, zero-point energy, tunnelling or entropy. The periodic cell has 252 sites and one defect, 12.2 Å from its images. Its size is fixed, as are the atoms at its second boundary, 15.3 Å away. The perfect crystal's cell has 216 sites, and meshes that are about as dense. A learned potential proposed the defect's forms and the hops between them, some of several atoms at once, within about 4.5 Å of the boundary. An optimiser of ours then relaxed on r²SCAN's forces the forms that might be lowest, and the forms and saddles of the lowest routes, aiming at 0.03 eV/Å, on 3 k-points and with a Gaussian smearing of 0.01 eV. Those runs had no spin. Each relaxed hop was traced from end to end, in steps that move no atom by more than about 0.7 Å, so a short one may have no points but its ends and its top. No frequencies were calculated. Each energy is a single point on 3 k-points, with a search for lower electronic states, extrapolated from a smearing of 0.01 eV. In the hybrids that search is the program's lighter one. The other methods are such single points on r²SCAN's deciding structures, on 3 k-points, scaled to their own volume of Si: HSE06 (300 eV, lengths × 0.999), DD-PBE0 (300 eV, lengths × 1.0024) and PBEsol (300 eV, lengths × 0.9978). Lengths, charges and moments are r²SCAN's. DD-PBE0 is a dielectric-dependent hybrid, whose share of exact exchange, 0.085, is one over r²SCAN's electronic permittivity of the host. The cell's charge is fixed, on a uniform background, with no correction for its images. Levels are means over the k-points, counted from the perfect crystal's valence edge. One with little share near the defect is the host's. The cell's charge bends the bands, and so shifts them by tenths of an eV or more. A route is a chain of hops that carries Al on without end, at least partly along the named direction, and its migration barrier is its highest point over that defect's lowest form. A guest and its vacancy or extra atom travel together, within about half the cell's width, so routes on which they part are left out. Each migration barrier counts from the lowest state in its own cell, so where the boundary binds the mover it can have a higher one than the crystal and still carry more.", "known_errors": "In random cases with a gap, a second search, twice as hard and on another potential, changed the easiest direction's value by 0.14 eV on average (10% of the mean value), and by over 0.1 eV in 2 of 12, and the other direction's by 0.05 eV on average (3% of the mean value), and by over 0.1 eV in 1 of 10. In tests, mostly of metals' grain boundaries, a new search in a cell of about twice the area changed the easiest direction's value by 0.15 eV on average (8% of the mean value), and by over 0.1 eV in 7 of 12, and the other direction's by 0.13 eV on average (6% of the mean value), and by over 0.1 eV in 3 of 11. One ordered boundary or interface at 0 K isn't a real one, which is more disordered and has many routes.", "lab_check": "Too few measurements could be compared to pass or fail our migration barriers in semiconductors. The mean error of r²SCAN was 1.39 eV for 5 activation energies of guests in polycrystalline Si, two of them of one guest (51% of their size, with 4 of ours too low). A dopant's measured one includes the cost of forming the defect that carries it, which a migration barrier doesn't. Counted instead from the dopant on its site, as we did only afterwards, As's two values are 30 and 33% too low.", "clean_boundary": {"method": "r²SCAN", "crystal": "diamond", "sigma": 7, "disorientation_deg": 38.21, "energy_J_m2": 0.729, "excess_volume_A": 0.06, "work_of_separation_J_m2": 2.62, "roomiest_hole_radius_A": 2.76, "roomiest_hole_radius_in_the_bulk_A": 2.36, "repeat_in_coincidence_cells": 1, "found_by": "A search of 673 trials on interatomic potentials, ranked by the learned PET-MAD, varied the grains' slide, the boundary's number of atoms and its repeat, at the crystal's composition. r²SCAN relaxed the lowest candidates, and this is the lowest of those that ended soundly, or the simplest that ties with it."}, "gap_of_the_perfect_crystal_eV": {"r²SCAN": 0.77, "HSE06": 1.13, "DD-PBE0": 0.99, "PBEsol": 0.47}, "doubts": ["Some of these results are doubtful; see the notes after them."], "in_the_perfect_crystal": [{"defect": "Al as an interstitial, or on a site beside an interstitial Si atom", "searched": {"PET-MAD": {"starts": 78, "forms": 3, "paths": 33}, "r²SCAN": {"forms": 3, "paths": 1, "further_tops_looked_at": 1}}, "forms": [{"form": "A", "Al": {"neighbours_A": {"Si": [2.48, 2.48, 2.48, 2.48, 2.76, 2.76, 2.76, 2.76, 2.77, 2.77]}, "next_atom_beyond_those_A": 4.53, "Voronoi_volume_A3": 15.8, "from_the_nearest_Si_site_A": 2.35, "Bader_charge_e": 1.63}, "levels": {"r²SCAN": {"highest_filled": {"eV": 0.26, "share_near_the_defect": 0.41}, "lowest_empty": {"eV": 0.91, "share_near_the_defect": 0.12}}, "HSE06": {"highest_filled": {"eV": 0.42, "share_near_the_defect": 0.43}, "lowest_empty": {"eV": 1.27, "share_near_the_defect": 0.12}}}, "over_the_lowest_form_eV": {"r²SCAN": 0.0}}, {"form": "B", "Al": {"neighbours_A": {"Si": [2.35, 2.37, 2.56, 2.56, 2.56]}, "next_atom_beyond_those_A": 3.67, "Voronoi_volume_A3": 21.0, "from_the_nearest_Si_site_A": 0.33, "Bader_charge_e": 1.9}, "Si_atom_farthest_off_a_site": {"neighbours_A": {"Al": [2.37], "Si": [2.58, 2.58, 2.58, 2.59, 2.59, 2.59, 2.96, 2.96, 2.96]}, "next_atom_beyond_those_A": 4.36, "Voronoi_volume_A3": 16.0, "from_the_nearest_Si_site_A": 2.03}, "Al_to_that_A": 2.37, "host_atoms_well_off_their_sites": 1, "levels": {"r²SCAN": {"highest_filled": {"eV": -0.17, "share_near_the_defect": 0.05}, "lowest_empty": {"eV": 0.88, "share_near_the_defect": 0.19}}}, "over_the_lowest_form_eV": {"r²SCAN": 0.49}}], "main_hops": [{"hop": 1, "between_forms": ["A", "B"], "atoms_that_move_A": [["Al", 2.27], ["Si", 2.0]], "Al_at_the_top": {"neighbours_A": {"Si": [2.4, 2.51, 2.62, 2.71, 2.71, 2.72, 2.72, 2.98, 2.98]}, "next_atom_beyond_those_A": 3.27, "Voronoi_volume_A3": 17.6, "moment_muB": 0.15}, "levels": {"r²SCAN": {"highest_filled": {"eV": 0.17, "share_near_the_defect": 0.51}, "lowest_empty": {"eV": 0.54, "share_near_the_defect": 0.55}}, "HSE06": {"highest_filled": {"eV": 0.34, "share_near_the_defect": 0.54}, "lowest_empty": {"eV": 0.84, "share_near_the_defect": 0.57}}}, "top_over_its_two_ends_eV": {"r²SCAN": [1.21, 0.71]}, "top_over_the_lowest_form_eV": {"r²SCAN": 1.21}}], "lowest_route_in_any_direction": {"hops_in_a_repeat": 2, "repeat_A": 3.85, "highest_hop": 1, "migration_barrier_eV": {"r²SCAN": 1.21, "HSE06": 1.22, "DD-PBE0": 1.2, "PBEsol": 1.17}}}], "at_the_boundary": [{"defect": "Al as an interstitial, or on a site beside an interstitial Si atom", "searched": {"PET-MAD": {"starts": 324, "forms": 94, "paths": 191}, "r²SCAN": {"forms": 29, "paths": 5}}, "forms": [{"form": "A", "Al": {"height_A": 0.02, "neighbours_A": {"Si": [2.4, 2.41, 2.62, 2.8]}, "next_atom_beyond_those_A": 3.26, "Voronoi_volume_A3": 23.1, "from_the_nearest_Si_site_A": 2.01}, "levels": {"r²SCAN": {"highest_filled": {"eV": -0.22, "share_near_the_defect": 0.07}, "lowest_empty": {"eV": 0.41, "share_near_the_defect": 0.34}}, "HSE06": {"highest_filled": {"eV": -0.21, "share_near_the_defect": 0.06}, "lowest_empty": {"eV": 0.74, "share_near_the_defect": 0.36}}}, "over_the_lowest_form_eV": {"r²SCAN": 0.0}}, {"form": "B", "Al": {"height_A": 0.01, "neighbours_A": {"Si": [2.64, 2.66, 2.68, 2.7, 2.81, 2.94, 2.94, 3.05, 3.13, 3.15, 3.27]}, "next_atom_beyond_those_A": 3.36, "Voronoi_volume_A3": 19.7, "from_the_nearest_Si_site_A": 2.52}, "levels": {"r²SCAN": {"highest_filled": {"eV": -0.16, "share_near_the_defect": 0.18}, "lowest_empty": {"eV": 0.86, "share_near_the_defect": 0.3}}}, "over_the_lowest_form_eV": {"r²SCAN": 0.17}}], "main_hops": [{"hop": 1, "between_forms": ["one that isn't listed", "B"], "atoms_that_move_A": [["Al", 2.55]], "Al_at_the_top": {"height_A": 0.08, "neighbours_A": {"Si": [2.58, 2.63, 2.64, 2.8, 2.84, 2.9, 2.96]}, "next_atom_beyond_those_A": 3.55, "Voronoi_volume_A3": 21.8}, "levels": {"r²SCAN": {"highest_filled": {"eV": -0.12, "share_near_the_defect": 0.39}, "lowest_empty": {"eV": 0.59, "share_near_the_defect": 0.52}}}, "top_over_the_lowest_form_eV": {"r²SCAN": 0.74}}, {"hop": 2, "between_forms": ["A", "B"], "atoms_that_move_A": [["Al", 3.88]], "Al_at_the_top": {"height_A": 0.08, "neighbours_A": {"Si": [2.5, 2.54, 2.62, 2.68, 2.68, 2.69, 2.69, 2.86]}, "next_atom_beyond_those_A": 3.4, "Voronoi_volume_A3": 18.8, "moment_muB": -0.03}, "levels": {"r²SCAN": {"highest_filled": {"eV": 0.13, "share_near_the_defect": 0.48}, "lowest_empty": {"eV": 0.62, "share_near_the_defect": 0.49}}, "HSE06": {"highest_filled": {"eV": 0.23, "share_near_the_defect": 0.51}, "lowest_empty": {"eV": 0.95, "share_near_the_defect": 0.51}}}, "top_over_its_two_ends_eV": {"r²SCAN": [0.83, 0.67]}, "top_over_the_lowest_form_eV": {"r²SCAN": 0.83}}], "lowest_route_along_[-111]": {"hops_in_a_repeat": 3, "repeat_A": {"[-111]": 3.14, "[1-45]": 5.88}, "highest_hop": 2, "migration_barrier_eV": {"r²SCAN": 0.83, "HSE06": 0.86, "DD-PBE0": 0.72, "PBEsol": 0.46}}, "lowest_route_along_[1-45]": {"hops_in_a_repeat": 3, "repeat_A": {"[-111]": 3.14, "[1-45]": 5.88}, "highest_hop": 2, "migration_barrier_eV": {"r²SCAN": 0.83, "HSE06": 0.86, "DD-PBE0": 0.72, "PBEsol": 0.46}}}], "result": {"in the perfect crystal": {"migration_barrier_eV": {"r²SCAN": 1.21, "HSE06": 1.22, "DD-PBE0": 1.2, "PBEsol": 1.17}}, "along [-111]": {"migration_barrier_eV": {"r²SCAN": 0.83, "HSE06": 0.86, "DD-PBE0": 0.72, "PBEsol": 0.46}}, "along [1-45]": {"migration_barrier_eV": {"r²SCAN": 0.83, "HSE06": 0.86, "DD-PBE0": 0.72, "PBEsol": 0.46}}, "easiest_direction_less_the_perfect_crystal_eV": {"r²SCAN": -0.37, "HSE06": -0.36, "DD-PBE0": -0.48, "PBEsol": -0.71}, "agreement": "The methods agree on the sign. In r²SCAN, HSE06, DD-PBE0 and PBEsol the migration barrier is lower along the boundary. They span 0.35 eV, or 49% of the largest. A charged cell gives no segregation energy, so this doesn't say whether the boundary carries more or less than the crystal. A barrier can be higher only because the defect is bound.", "log10_rates": {"about": "The common logarithm of (kT/h) exp(−E/kT), per second, with that migration barrier as E. The prefactor is assumed, and entropies and correlation are left out, so it may be off by a few powers of ten. It's for a defect that is already there.", "at_400_C": {"easiest direction": {"r²SCAN": 6.9, "HSE06": 6.7, "DD-PBE0": 7.8, "PBEsol": 9.7, "spread": 3.0}, "perfect crystal": {"r²SCAN": 4.1, "HSE06": 4.0, "DD-PBE0": 4.2, "PBEsol": 4.4, "spread": 0.4}}, "at_1000_C": {"easiest direction": {"r²SCAN": 10.1, "HSE06": 10.0, "DD-PBE0": 10.6, "PBEsol": 11.6, "spread": 1.6}, "perfect crystal": {"r²SCAN": 8.6, "HSE06": 8.6, "DD-PBE0": 8.7, "PBEsol": 8.8, "spread": 0.2}}}}, "structures": {"of": "Al as an interstitial, or on a site beside an interstitial Si atom, at the boundary, relaxed in r²SCAN", "cell_A": [[12.5729, -5.8805, 0.0], [3.1432, 11.7609, 0.0], [0.0, 0.0, 30.6674]], "boundary_at_z_A": 15.33, "symbols": "Si Si Si Si Si Si Si Si Si Si Si Si Si Si Si Si Si Si Si Si Si Si Si Si Si Si Si Si Si Si Si Si Si Si Si Si Si Si Si Si Si Si Si Si Si Si Si Si Si Si Si Si Si Si Si Si Si Si Si Si Si Si Si Si Si Si Si Si Si Si Si Si Si Si Si Si Si Si Si Si Si Si Si Si Si Si Si Si Si Si Si Si Si Si Si Si Si Si Si Si Si Si Si Si Si Si Si Si Si Si Si Si Si Si Si Si Si Si Si Si Si Si Si Si Si Si Si Si Si Si Si Si Si Si Si Si Si Si Si Si Si Si Si Si Si Si Si Si Si Si Si Si Si Si Si Si Si Si Si Si Si Si Si Si Si Si Si Si Si Si Si Si Si Si Si Si Si Si Si Si Si Si Si Si Si Si Si Si Si Si Si Si Si Si Si Si Si Si Si Si Si Si Si Si Si Si Si Si Si Si Si Si Si Si Si Si Si Si Si Si Si Si Si Si Si Si Si Si Si Si Si Si Si Si Si Si Si Si Si Si Si Si Si Si Si Si Si Si Si Si Si Si Al", "lowest_form_A": [[3.54, 4.11, 0.16], [2.74, 6.13, 0.96], [0.42, 6.31, 1.09], [0.44, 2.55, 1.24], [-0.37, 8.4, 1.69], [2.58, 3.0, 29.02], [0.3, 2.9, 29.39], [0.38, 6.83, 29.52], [2.65, 7.54, 29.79], [2.7, 9.84, 30.5], [12.96, 4.11, 0.16], [12.17, 6.13, 0.96], [9.85, 6.31, 1.09], [9.87, 2.55, 1.24], [9.06, 8.4, 1.69], [12.01, 3.0, 29.02], [9.72, 2.9, 29.39], [9.81, 6.83, 29.52], [12.08, 7.54, 29.79], [12.13, 9.84, 30.5], [9.82, 9.99, 0.16], [9.02, 12.01, 0.96], [6.7, 12.19, 1.09], [6.73, 8.43, 1.24], [5.92, 14.28, 1.69], [8.86, 8.88, 29.02], [6.58, 8.78, 29.39], [6.67, 12.71, 29.52], [8.94, 13.42, 29.79], [8.99, 15.72, 30.5], [3.51, 10.38, 2.03], [-0.45, 4.5, 2.2], [-0.32, 0.8, 2.7], [3.65, 6.7, 2.98], [2.76, 8.79, 3.59], [0.42, 8.82, 3.8], [0.42, 4.99, 4.36], [2.79, 5.04, 4.42], [0.44, 1.23, 4.94], [-0.37, 7.08, 5.14], [3.58, 9.22, 5.75], [-0.35, 3.3, 5.78], [2.79, 11.33, 6.43], [3.58, 5.44, 6.57], [2.78, 7.56, 7.21], [0.43, 7.51, 7.31], [0.44, 3.72, 7.96], [2.79, 3.7, 7.94], [-2.71, 5.82, 8.7], [-0.36, 5.8, 8.73], [-0.35, 2.04, 9.4], [3.57, 7.97, 9.37], [3.58, 4.1, 10.09], [2.76, 10.09, 10.04], [2.79, 6.21, 10.7], [0.44, 6.2, 10.91], [-0.32, 8.32, 11.59], [0.42, 2.43, 11.59], [-0.4, 4.51, 12.34], [3.55, 10.52, 12.19], [3.63, 6.6, 12.8], [-0.34, 0.82, 13.14], [0.64, 8.75, 13.68], [2.76, 4.94, 14.16], [0.5, 4.19, 14.47], [0.44, 1.87, 15.18], [-0.3, 7.66, 15.51], [0.43, 5.61, 16.3], [2.75, 5.52, 16.4], [2.76, 9.38, 17.13], [3.52, 3.4, 17.02], [-0.36, 1.4, 17.44], [3.58, 7.25, 17.7], [3.47, 11.11, 18.46], [-0.49, 5.09, 18.34], [0.39, 3.0, 18.99], [2.74, 2.96, 19.15], [2.72, 6.74, 19.82], [0.35, 6.73, 19.81], [2.7, 10.61, 20.6], [3.52, 4.66, 20.55], [-0.42, 2.56, 21.16], [3.5, 8.47, 21.21], [0.38, 0.51, 22.01], [-0.42, 6.31, 21.97], [0.37, 4.21, 22.64], [2.73, 4.23, 22.71], [2.72, 8.04, 23.38], [0.36, 8.02, 23.39], [5.87, 5.93, 24.08], [3.51, 5.95, 24.12], [3.52, 9.72, 24.8], [-0.42, 3.77, 24.81], [-0.42, 7.57, 25.56], [0.38, 1.72, 25.66], [0.35, 5.43, 26.26], [2.7, 5.52, 26.29], [3.52, 3.43, 26.94], [2.74, 9.3, 26.96], [3.56, 7.22, 27.69], [-0.41, 1.27, 27.85], [-0.45, 4.96, 28.43], [3.48, 10.91, 28.52], [12.94, 10.38, 2.03], [8.98, 4.5, 2.2], [9.12, 0.8, 2.72], [13.08, 6.7, 2.98], [12.19, 8.79, 3.61], [9.85, 8.82, 3.8], [9.85, 4.99, 4.36], [12.21, 5.05, 4.43], [9.87, 1.21, 4.98], [9.07, 7.08, 5.14], [13.01, 9.22, 5.77], [9.08, 3.3, 5.79], [12.22, 11.31, 6.49], [13.0, 5.46, 6.58], [12.22, 7.57, 7.26], [9.86, 7.51, 7.31], [9.87, 3.72, 7.97], [12.21, 3.75, 8.0], [6.72, 5.82, 8.7], [9.08, 5.8, 8.74], [9.09, 2.03, 9.41], [13.0, 7.99, 9.43], [12.99, 4.18, 10.17], [12.21, 10.06, 10.24], [12.24, 6.33, 10.88], [9.88, 6.22, 10.92], [9.07, 8.33, 11.56], [9.88, 2.43, 11.59], [9.06, 4.51, 12.33], [12.98, 10.47, 12.48], [13.01, 6.8, 13.07], [9.13, 0.84, 13.18], [9.93, 8.76, 13.68], [12.23, 8.85, 14.06], [12.25, 4.93, 14.18], [9.98, 4.22, 14.44], [9.94, 1.92, 15.18], [8.99, 7.67, 15.51], [9.82, 5.63, 16.27], [12.16, 5.48, 16.42], [12.12, 9.22, 16.58], [12.96, 3.4, 17.06], [9.08, 1.38, 17.37], [13.02, 7.27, 17.57], [12.9, 10.97, 18.08], [8.94, 5.07, 18.33], [9.82, 2.97, 18.97], [12.17, 2.96, 19.18], [12.16, 6.79, 19.74], [9.79, 6.71, 19.79], [12.15, 10.56, 20.35], [12.93, 4.7, 20.55], [9.02, 2.55, 21.15], [12.93, 8.48, 21.16], [9.79, 0.45, 21.87], [9.01, 6.31, 21.96], [9.8, 4.2, 22.64], [12.14, 4.26, 22.71], [12.15, 8.05, 23.35], [9.8, 8.01, 23.37], [15.3, 5.96, 24.17], [12.93, 5.96, 24.12], [12.94, 9.72, 24.78], [9.01, 3.77, 24.8], [9.02, 7.57, 25.55], [9.81, 1.7, 25.6], [9.77, 5.43, 26.26], [12.13, 5.53, 26.29], [12.94, 3.43, 26.93], [12.17, 9.31, 26.95], [12.98, 7.23, 27.69], [9.02, 1.27, 27.83], [8.98, 4.96, 28.43], [12.91, 10.91, 28.52], [9.8, 16.26, 2.03], [5.84, 10.37, 2.19], [5.97, 6.68, 2.72], [9.94, 12.58, 2.98], [9.05, 14.67, 3.61], [6.71, 14.7, 3.8], [6.71, 10.85, 4.34], [9.07, 10.93, 4.43], [6.73, 7.09, 4.98], [5.92, 12.94, 5.11], [9.87, 15.1, 5.77], [5.94, 9.17, 5.78], [9.08, 17.19, 6.49], [9.86, 11.33, 6.58], [9.08, 13.44, 7.25], [6.73, 13.36, 7.26], [6.73, 9.6, 7.96], [9.08, 9.63, 8.01], [3.58, 11.74, 8.6], [5.94, 11.68, 8.71], [5.92, 7.91, 9.39], [9.88, 13.87, 9.42], [9.86, 10.07, 10.19], [9.08, 15.93, 10.22], [9.12, 12.21, 10.89], [6.76, 12.12, 10.89], [5.93, 14.2, 11.57], [6.71, 8.32, 11.56], [5.88, 10.42, 12.24], [9.88, 16.33, 12.45], [9.89, 12.69, 13.08], [5.96, 6.68, 13.1], [6.86, 14.64, 13.67], [9.14, 14.74, 14.05], [9.03, 10.84, 14.2], [6.69, 10.12, 14.43], [6.64, 7.76, 15.15], [5.89, 13.56, 15.49], [6.64, 11.52, 16.34], [8.96, 11.33, 16.46], [8.99, 15.1, 16.57], [9.78, 9.24, 17.04], [5.9, 7.26, 17.44], [9.88, 13.14, 17.54], [9.76, 16.83, 18.09], [5.79, 10.98, 18.42], [6.68, 8.87, 19.0], [9.02, 8.83, 19.18], [9.05, 12.67, 19.73], [6.69, 12.64, 19.82], [9.0, 16.43, 20.36], [9.81, 10.57, 20.51], [5.86, 8.42, 21.16], [9.8, 14.35, 21.17], [6.65, 6.33, 21.87], [5.88, 12.2, 21.98], [6.66, 10.08, 22.63], [9.02, 10.13, 22.68], [9.01, 13.92, 23.35], [6.66, 13.88, 23.41], [12.15, 11.82, 24.08], [9.79, 11.83, 24.11], [9.8, 15.6, 24.79], [5.87, 9.65, 24.8], [5.88, 13.44, 25.58], [6.67, 7.58, 25.6], [6.64, 11.3, 26.26], [8.99, 11.41, 26.28], [9.8, 9.31, 26.93], [9.03, 15.19, 26.96], [9.85, 13.11, 27.69], [5.88, 7.15, 27.82], [5.84, 10.84, 28.43], [9.77, 16.79, 28.52], [2.95, 8.68, 13.47], [4.34, 9.35, 15.31]], "top_of_the_easiest_route_A": [[3.54, 4.11, 0.16], [2.74, 6.13, 0.96], [0.42, 6.31, 1.09], [0.44, 2.55, 1.24], [-0.37, 8.4, 1.69], [2.58, 3.0, 29.02], [0.3, 2.9, 29.39], [0.38, 6.83, 29.52], [2.65, 7.54, 29.79], [2.7, 9.84, 30.5], [12.96, 4.11, 0.16], [12.17, 6.13, 0.96], [9.85, 6.31, 1.09], [9.87, 2.55, 1.24], [9.06, 8.4, 1.69], [12.01, 3.0, 29.02], [9.72, 2.9, 29.39], [9.81, 6.83, 29.52], [12.08, 7.54, 29.79], [12.13, 9.84, 30.5], [9.82, 9.99, 0.16], [9.02, 12.01, 0.96], [6.7, 12.19, 1.09], [6.73, 8.43, 1.24], [5.92, 14.28, 1.69], [8.86, 8.88, 29.02], [6.58, 8.78, 29.39], [6.67, 12.71, 29.52], [8.94, 13.42, 29.79], [8.99, 15.72, 30.5], [3.51, 10.38, 2.04], [-0.45, 4.5, 2.21], [-0.32, 0.8, 2.73], [3.65, 6.7, 2.99], [2.76, 8.79, 3.61], [0.42, 8.82, 3.81], [0.42, 4.99, 4.37], [2.79, 5.05, 4.43], [0.44, 1.21, 5.0], [-0.36, 7.08, 5.15], [3.58, 9.23, 5.77], [-0.35, 3.3, 5.8], [2.79, 11.32, 6.51], [3.58, 5.46, 6.59], [2.79, 7.57, 7.25], [0.43, 7.52, 7.32], [0.44, 3.72, 7.98], [2.79, 3.74, 7.99], [-2.71, 5.83, 8.71], [-0.36, 5.8, 8.73], [-0.35, 2.04, 9.43], [3.58, 8.0, 9.42], [3.59, 4.15, 10.16], [2.79, 10.05, 10.26], [2.77, 6.27, 10.77], [0.42, 6.21, 10.91], [-0.32, 8.33, 11.6], [0.42, 2.43, 11.6], [-0.41, 4.51, 12.34], [3.58, 10.45, 12.5], [3.59, 6.78, 12.91], [-0.32, 0.82, 13.18], [0.63, 8.72, 13.7], [2.68, 4.95, 14.16], [0.41, 4.18, 14.48], [0.43, 1.89, 15.18], [-0.4, 7.66, 15.5], [0.29, 5.6, 16.29], [2.59, 5.41, 16.49], [2.69, 9.22, 16.64], [3.51, 3.35, 17.02], [-0.37, 1.36, 17.39], [3.55, 7.25, 17.64], [3.46, 10.96, 18.12], [-0.53, 5.05, 18.36], [0.37, 2.96, 18.97], [2.72, 2.94, 19.15], [2.69, 6.76, 19.8], [0.32, 6.7, 19.8], [2.7, 10.54, 20.37], [3.51, 4.67, 20.52], [-0.44, 2.53, 21.14], [3.5, 8.47, 21.18], [0.36, 0.45, 21.87], [-0.44, 6.29, 21.96], [0.36, 4.18, 22.62], [2.71, 4.23, 22.68], [2.71, 8.03, 23.35], [0.35, 8.0, 23.37], [5.86, 5.93, 24.07], [3.5, 5.94, 24.1], [3.5, 9.71, 24.78], [-0.42, 3.76, 24.79], [-0.42, 7.56, 25.55], [0.37, 1.69, 25.6], [0.34, 5.42, 26.25], [2.7, 5.52, 26.28], [3.51, 3.42, 26.92], [2.73, 9.3, 26.95], [3.56, 7.22, 27.68], [-0.41, 1.27, 27.82], [-0.45, 4.96, 28.42], [3.48, 10.91, 28.52], [12.94, 10.38, 2.04], [8.98, 4.5, 2.21], [9.12, 0.8, 2.73], [13.08, 6.7, 2.99], [12.19, 8.79, 3.61], [9.85, 8.83, 3.81], [9.85, 4.99, 4.37], [12.22, 5.05, 4.44], [9.87, 1.22, 4.99], [9.07, 7.08, 5.15], [13.01, 9.22, 5.78], [9.09, 3.3, 5.8], [12.22, 11.32, 6.5], [13.01, 5.46, 6.6], [12.22, 7.57, 7.27], [9.86, 7.52, 7.32], [9.88, 3.73, 7.98], [12.23, 3.76, 8.02], [6.73, 5.83, 8.71], [9.09, 5.81, 8.74], [9.09, 2.05, 9.43], [13.01, 8.0, 9.44], [13.01, 4.19, 10.21], [12.22, 10.07, 10.24], [12.25, 6.33, 10.9], [9.9, 6.24, 10.92], [9.12, 8.35, 11.56], [9.87, 2.45, 11.6], [9.05, 4.54, 12.34], [12.98, 10.49, 12.47], [13.04, 6.79, 13.08], [9.11, 0.86, 13.17], [10.02, 8.78, 13.67], [12.31, 8.85, 14.06], [12.25, 4.91, 14.19], [9.96, 4.22, 14.44], [9.87, 1.92, 15.16], [9.11, 7.66, 15.49], [9.86, 5.62, 16.28], [12.18, 5.45, 16.43], [12.15, 9.22, 16.57], [12.92, 3.34, 17.05], [9.06, 1.38, 17.38], [13.02, 7.26, 17.56], [12.87, 10.96, 18.09], [8.93, 5.07, 18.32], [9.8, 2.97, 18.96], [12.14, 2.93, 19.17], [12.16, 6.77, 19.72], [9.79, 6.71, 19.78], [12.12, 10.54, 20.35], [12.94, 4.68, 20.5], [8.99, 2.54, 21.13], [12.92, 8.46, 21.15], [9.77, 0.44, 21.86], [9.0, 6.3, 21.94], [9.79, 4.19, 22.62], [12.14, 4.24, 22.68], [12.14, 8.03, 23.34], [9.78, 8.0, 23.36], [15.29, 5.93, 24.08], [12.93, 5.95, 24.1], [12.93, 9.71, 24.77], [9.01, 3.76, 24.79], [9.01, 7.56, 25.54], [9.8, 1.69, 25.59], [9.77, 5.42, 26.24], [12.13, 5.52, 26.27], [12.94, 3.42, 26.92], [12.16, 9.3, 26.94], [12.98, 7.22, 27.68], [9.02, 1.27, 27.82], [8.98, 4.96, 28.42], [12.91, 10.91, 28.51], [9.8, 16.26, 2.04], [5.84, 10.38, 2.2], [5.97, 6.68, 2.73], [9.94, 12.58, 2.99], [9.05, 14.67, 3.61], [6.7, 14.71, 3.81], [6.71, 10.87, 4.35], [9.07, 10.93, 4.43], [6.73, 7.1, 4.99], [5.92, 12.96, 5.14], [9.87, 15.11, 5.78], [5.94, 9.18, 5.79], [9.08, 17.2, 6.5], [9.86, 11.34, 6.59], [9.08, 13.45, 7.26], [6.72, 13.39, 7.3], [6.73, 9.61, 7.97], [9.08, 9.64, 8.01], [3.58, 11.7, 8.73], [5.94, 11.7, 8.74], [5.94, 7.93, 9.4], [9.87, 13.88, 9.43], [9.88, 10.09, 10.18], [9.08, 15.95, 10.23], [9.1, 12.22, 10.9], [6.75, 12.13, 10.92], [5.93, 14.22, 11.58], [6.76, 8.38, 11.54], [5.91, 10.43, 12.32], [9.86, 16.37, 12.47], [9.89, 12.71, 13.07], [6.01, 6.77, 13.08], [6.84, 14.66, 13.69], [9.13, 14.76, 14.05], [9.09, 10.84, 14.18], [6.83, 10.16, 14.42], [6.82, 7.87, 15.14], [5.88, 13.54, 15.48], [6.7, 11.52, 16.29], [9.02, 11.35, 16.42], [8.99, 15.12, 16.55], [9.81, 9.26, 17.03], [5.94, 7.28, 17.4], [9.87, 13.16, 17.54], [9.75, 16.85, 18.07], [5.79, 10.96, 18.33], [6.68, 8.88, 18.99], [9.02, 8.82, 19.15], [9.01, 12.66, 19.71], [6.64, 12.6, 19.78], [8.99, 16.44, 20.34], [9.79, 10.57, 20.5], [5.85, 8.42, 21.15], [9.78, 14.35, 21.14], [6.64, 6.33, 21.86], [5.86, 12.18, 21.94], [6.65, 10.08, 22.62], [9.0, 10.12, 22.67], [8.99, 13.92, 23.33], [6.64, 13.88, 23.37], [12.14, 11.81, 24.08], [9.78, 11.83, 24.1], [9.79, 15.59, 24.77], [5.86, 9.64, 24.79], [5.86, 13.44, 25.55], [6.66, 7.57, 25.59], [6.63, 11.3, 26.25], [8.98, 11.41, 26.27], [9.79, 9.3, 26.92], [9.02, 15.18, 26.94], [9.84, 13.1, 27.68], [5.88, 7.15, 27.82], [5.84, 10.84, 28.43], [9.77, 16.79, 28.51], [2.93, 8.8, 14.1], [4.43, 6.65, 15.26]]}, "notes_on_the_results": {"doubts": ["For Al as an interstitial, or on a site beside an interstitial Si atom, in the perfect crystal: the final single point at its highest point in any direction is magnetic, which lowers it by 0.11 eV in r²SCAN, and it wasn't relaxed in that state."]}, "run_times": ["search for forms and paths on the learned potential PET-MAD (253 atoms): 5,804 s on 16 vCPUs (AMD EPYC).", "r²SCAN relaxations of forms, paths and saddles in the DFT code, 66 runs (217 to 253 atoms): 135 to 2,311 s each on 8 vCPUs (AMD EPYC, Intel Xeon).", "search for forms and paths on the learned potential PET-MAD, 9 runs (217 to 253 atoms): 3 to 1,611 s each on 8 vCPUs (AMD EPYC, Intel Xeon).", "r²SCAN single point, with a search for lower electronic states, in the DFT code, 9 runs (216 to 253 atoms): 214 to 1,403 s each on 8 vCPUs (AMD EPYC).", "HSE06 stresses of the perfect crystal, for its lattice, in the DFT code (2 atoms): 7 s on 16 vCPUs (AMD EPYC).", "HSE06 single point, with a search for lower electronic states, in the DFT code, 5 runs (217 to 253 atoms): 24 to 36 s each on one H200.", "r²SCAN electronic permittivity of the perfect crystal (2 atoms): 3 s on 16 vCPUs (AMD EPYC).", "DD-PBE0 stresses of the perfect crystal, for its lattice, in the DFT code (2 atoms): 12 s on 16 vCPUs (AMD EPYC).", "DD-PBE0 single point, with a search for lower electronic states, in the DFT code, 4 runs (216 to 253 atoms): 27 to 45 s each on one H200.", "PBEsol stresses of the perfect crystal, for its lattice, in the DFT code (2 atoms): 3 s on 16 vCPUs (AMD EPYC).", "PBEsol single point, with a search for lower electronic states, in the DFT code, 6 runs (216 to 253 atoms): 182 to 697 s each on 8 vCPUs (AMD EPYC).", "DD-PBE0 single point, with a search for lower electronic states, in the DFT code, 2 runs (217 to 252 atoms): 24 to 29 s each on one H100.", "r²SCAN band edges of the perfect crystal (2 atoms): 3 s on 16 vCPUs (AMD EPYC).", "HSE06 band edges of the perfect crystal (2 atoms): 5 s on 16 vCPUs (AMD EPYC).", "DD-PBE0 band edges of the perfect crystal (2 atoms): 5 s on 16 vCPUs (AMD EPYC).", "PBEsol band edges of the perfect crystal (2 atoms): 3 s on 16 vCPUs (AMD EPYC).", "HSE06 single point, with a search for lower electronic states, in the DFT code (216 atoms): 27 s on one H100."]}